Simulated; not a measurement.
{"title": "Diffusion of P through Al, as an interstitial", "series": ["Light impurities in Al, between the sites", "P in elemental metals, between the sites"], "method": "Plane-wave PAW DFT in VASP 6.6.1, in a neutral periodic cell of the ideal crystal, of fixed size, with no spin–orbit coupling. The supercells have no spin, though PBEsol tested the guest's main structures for a moment. The learned potentials PET-MAD-S 1.6 and PET-OMat-S 1.0 proposed structures and shaped the optimiser's steps, and give none of the values. r²SCAN relaxed them with quicker settings: a coarse 2×2×2 k-mesh, a smearing of 0.2 eV, a cutoff of 400 eV, and softer PAW datasets, some with fewer semicore shells. Those also gave the guest's force constants, by central differences with the host held still. Its final energies are single points at 500 eV, with the recommended or harder datasets, on a 5×5×5 mesh in the coarse mesh's density (Harris's energy), extrapolated from a smearing of 0.1 eV to none. For those each structure was given any symmetry that it had within 0.1 Å, and stretched to those datasets' lattice, which was relaxed at 800 eV. r²SCAN+rVV10, PBEsol and RPBE gave single points at those structures on the coarse mesh, stretched to each one's own lattice (for r²SCAN+rVV10 only to first order, by the pressure), and take r²SCAN's correction for the mesh and its force constants. Each relaxed its own gases and elements.", "search": "Between them the potentials found 7 forms and tried 57 paths. r²SCAN's runs on those that could matter numbered 5 for single points, 2 for relaxations and 2 for searches for saddles. Each new saddle that converged was followed down to its ends. Twenty random cases were searched again, harder and from another seed but with the same potentials. They gave no path that was over 0.02 eV (1%) lower. The guest may push out a host atom that stays near, but the crystal has no other defect. In a real film, grain boundaries are often much faster than the lattice.", "definitions": "A migration barrier is the highest saddle of the lowest path found on which the guest can travel without end in those directions, over its lowest form. Directions are on the conventional cell's three axes. The diffusivity is a lone interstitial's, from harmonic transition-state theory for each hop found, summed over the crystal's network of them. It counts only the guest's own vibrations, and leaves out the host's, tunnelling, recrossing, expansion, melting and changes of phase. The theory fails where a barrier is under a few kT, and an error of 0.1 eV is 0.75 decades at 400 °C. The activation energy and D₀ are those of the tangent to ln D against 1/kT. The permeability is the interstitials' steady flux times a film's thickness, with 1 bar of each named gas on one side and no guest on the other. It assumes a dilute solution, surfaces in equilibrium with the gases, and that no compound of the guest forms, so under a reactive gas it's only a coefficient, to be scaled down to the guest's real activity. A relaxation volume is the defect's swelling of the crystal at a fixed shape: the rise in the cell's pressure times its volume, over the bulk modulus for an even scaling of the perfect crystal. A free crystal's can differ much where the crystal is anisotropic or its atoms shift under pressure, and a small one even in sign. The strain energy is roughly what the even swelling would release, and hasn't been taken off.", "known_errors": "We found no sound measurement for this sort of guest and host, so these values are unchecked. In tests, a still finer mesh moved barriers by up to 0.04 eV (3%) in eight cases, harder datasets at 600 eV by up to 0.01 eV (1%) in six, and a self-consistent density by as much in five. The fine mesh's own correction can be 0.2 eV (about 10%), so the path that the coarse one chose may not be quite the lowest. The cell's size wasn't tested. Relaxation volumes come from the coarse mesh, and were up to 12% off for five interstitials, and probably about 20% for copper's vacancy, though one doubtful test gave 50%. A hop that seemed to lie well under the highest had only one single point, which can miss its top.", "host": {"name": "Al", "structure": "face-centred cubic", "space_group": "Fm-3m (225)", "r²SCAN lattice constants, Å": [3.986, 3.986, 3.986], "r²SCAN bulk modulus, under a uniform stretch with no relaxation, GPa": 94, "supercell": "108 sites, about 12 Å or more from their images"}, "traps": "In r²SCAN, a vacancy binds this guest by 2.73 eV. With vacancies in equilibrium, r²SCAN has only about 10^-16 of the guests as interstitials at 400 °C. So a measured diffusivity would be that much lower, unless the guest moves faster with vacancies, which wasn't calculated. Such traps lower the effective diffusivity, but not the steady permeation by interstitials.", "values": {"migration barrier in all three dimensions, eV": {"static": {"r²SCAN": 0.22, "r²SCAN+rVV10": 0.23, "PBEsol": 0.16, "RPBE": 0.1}, "with zero-point energies": {"r²SCAN": 0.21, "r²SCAN+rVV10": 0.22, "PBEsol": 0.15, "RPBE": 0.09}}, "agreement": "r²SCAN, r²SCAN+rVV10, PBEsol and RPBE put the lowest static barrier from 0.10 to 0.23 eV, a spread of 59% of r²SCAN's value. Only r²SCAN is at its own minimum and saddle, which may explain part of that.", "diffusivity": {"log₁₀ D, with D in m²/s": {"100 °C": {"r²SCAN": -10.7, "r²SCAN+rVV10": -10.8, "PBEsol": -9.9, "RPBE": -9.1}, "400 °C": {"r²SCAN": -9.4, "r²SCAN+rVV10": -9.5, "PBEsol": -8.9, "RPBE": -8.5}, "800 °C": {"r²SCAN": -8.8, "r²SCAN+rVV10": -8.8, "PBEsol": -8.5, "RPBE": -8.2}}, "activation energy at 400 °C, eV": {"r²SCAN": 0.22, "r²SCAN+rVV10": 0.23, "PBEsol": 0.16, "RPBE": 0.1}, "log₁₀ D₀ at 400 °C, with D₀ in m²/s": {"r²SCAN": -7.7, "r²SCAN+rVV10": -7.7, "PBEsol": -7.7, "RPBE": -7.7}}, "log₁₀ of the permeability, in atoms m⁻¹ s⁻¹": {"under P₂": {"100 °C": {"r²SCAN": -8.8, "r²SCAN+rVV10": -6.7, "PBEsol": 0.5, "RPBE": -5.9}, "400 °C": {"r²SCAN": 2.8, "r²SCAN+rVV10": 4.0, "PBEsol": 8.0, "RPBE": 4.4}, "800 °C": {"r²SCAN": 8.3, "r²SCAN+rVV10": 9.0, "PBEsol": 11.5, "RPBE": 9.3}}, "under PH₃ and H₂": {"100 °C": {"r²SCAN": -15.1, "r²SCAN+rVV10": -13.0, "PBEsol": -7.2, "RPBE": -10.1}, "400 °C": {"r²SCAN": 1.8, "r²SCAN+rVV10": 2.9, "PBEsol": 6.2, "RPBE": 4.5}, "800 °C": {"r²SCAN": 9.7, "r²SCAN+rVV10": 10.5, "PBEsol": 12.5, "RPBE": 11.5}}}}, "the lowest form, in r²SCAN": {"form": "The guest lies 1.47 Å from the nearest site, which is one of Al. Site with no atom of its own within 0.7 Å: Al (1.5 Å from the guest). An atom of Al (2.2 Å from the guest) lies off the sites, or shares one.", "guest's nearest atoms' distances, Å": {"Al": [2.24, 2.36, 2.36, 2.36, 2.36, 2.61]}, "guest's Bader charge, e": -2.75, "guest's Bader volume, Å³": 25.5, "quanta of the guest's vibrations, meV": [33, 33, 41], "relaxation volume, Å³": 24.4, "strain energy of the fixed cell, eV": 0.1, "atoms around the guest (x y z from it, Å)": "Al 2.24 0.00 0.00; Al -0.63 -2.27 0.00; Al -0.63 0.00 -2.27; Al -0.63 0.00 2.27; Al -0.63 2.27 0.00; Al -2.61 0.00 0.00; Al 1.50 -2.00 -2.00; Al 1.50 -2.00 2.00; Al 1.50 2.00 -2.00; Al 1.50 2.00 2.00"}, "the highest saddle for travel in all three dimensions, in r²SCAN": {"on a hop in which": "the guest moves 1.29 Å", "form": "The guest lies 1.68 Å from the nearest site, which is one of Al.", "guest's nearest atoms' distances, Å": {"Al": [2.22, 2.22, 2.22, 2.27]}, "guest's Bader charge, e": -2.32, "guest's Bader volume, Å³": 23.7, "quanta of the guest's vibrations across the path, meV": [44, 44], "relaxation volume, Å³": 28.9, "strain energy of the fixed cell, eV": 0.14, "atoms around the guest (x y z from it, Å)": "Al -1.19 -1.45 1.19; Al -1.19 1.19 -1.45; Al 1.45 1.19 1.19; Al 1.31 -1.31 -1.31; Al -2.90 0.89 0.89; Al -0.89 0.89 2.90; Al -0.89 2.90 0.89; Al -2.92 -1.10 -1.10; Al 1.10 -1.10 2.92; Al 1.10 2.92 -1.10; Al -0.91 -1.09 -3.10; Al 3.10 -1.09 0.91; Al 1.09 0.91 -3.10; Al 3.10 0.91 -1.09; Al -0.91 -3.10 -1.09; Al 1.09 -3.10 0.91"}, "path": {"about": "These hops can be repeated without end, with any steps between forms that differ by under 0.35 Å, which are taken to have no barrier and aren't listed. Energies here are r²SCAN's with the quicker settings, which can be 0.1 eV or more off, over form A, which is the lowest. A form with no energy wasn't fully relaxed in DFT, and its shape may be a learned potential's.", "forms": {"A": {"energy, eV": 0.0, "form": "The guest lies 1.47 Å from the nearest site, which is one of Al. Site with no atom of its own within 0.7 Å: Al (1.5 Å from the guest). An atom of Al (2.2 Å from the guest) lies off the sites, or shares one.", "guest's nearest atoms' distances, Å": {"Al": [2.24, 2.36, 2.36, 2.36, 2.36, 2.61]}}, "B": {"energy, eV": 0.01, "form": "The guest lies 1.65 Å from the nearest site, which is one of Al.", "guest's nearest atoms' distances, Å": {"Al": [2.26, 2.29, 2.33, 2.39, 2.46, 2.51]}}, "C": {"energy, eV": null, "form": "The guest lies 1.71 Å from the nearest site, which is one of Al.", "guest's nearest atoms' distances, Å": {"Al": [2.24, 2.25, 2.25, 2.26]}}}, "hops": [{"from": "B", "to": "C", "in which": "the guest moves 1.29 Å", "top, eV": 0.36}, {"from": "C", "to": "B", "in which": "the guest moves 1.29 Å", "top, eV": 0.36}]}, "notes_on_the_results": {"doubts": ["With the quicker settings, which chose the path, r²SCAN's barrier was 0.36 eV."]}, "run_times": ["a perfect crystal, relaxed in r²SCAN in VASP, 3 runs (1 atoms): 31 to 73 s each on 32 vCPUs (AMD EPYC, Intel Xeon).", "a perfect crystal, relaxed in PBEsol in VASP, 2 runs (1 atoms): 27 to 30 s each on 32 vCPUs (AMD EPYC).", "a perfect crystal, relaxed in RPBE in VASP, 2 runs (1 atoms): 27 s each on 32 vCPUs (AMD EPYC).", "a perfect crystal, relaxed in r²SCAN+rVV10 in VASP, 2 runs (1 atoms): 52 to 121 s each on 32 vCPUs (AMD EPYC, Intel Xeon).", "a reference gas, relaxed in r²SCAN in VASP, with its vibrations, 3 runs (2 to 4 atoms): 186 to 377 s each on 16 vCPUs (AMD EPYC).", "a reference gas, relaxed in PBEsol in VASP, with its vibrations, 3 runs (2 to 4 atoms): 65 to 195 s each on 16 vCPUs (AMD EPYC, Intel Xeon).", "a reference gas, relaxed in RPBE in VASP, with its vibrations, 3 runs (2 to 4 atoms): 90 to 153 s each on 16 vCPUs (AMD EPYC).", "a reference gas, relaxed in r²SCAN+rVV10 in VASP, with its vibrations, 3 runs (2 to 4 atoms): 446 to 859 s each on 16 vCPUs (AMD EPYC).", "single points in r²SCAN and r²SCAN+rVV10 in VASP, with Bader charges by critic2, and r²SCAN's levels on the fine mesh, 3 runs (108 to 109 atoms): 731 to 955 s each on 32 vCPUs (AMD EPYC).", "a PBEsol single point in VASP, on the coarse mesh, 3 runs (108 to 109 atoms): 146 to 194 s each on 16 vCPUs (AMD EPYC, Intel Xeon).", "a RPBE single point in VASP, on the coarse mesh, 3 runs (108 to 109 atoms): 158 to 211 s each on 16 vCPUs (AMD EPYC).", "a search for forms and paths with the learned potential PET-MAD-S 1.6, which only proposes structures (109 atoms): 427 s on 8 vCPUs (AMD EPYC).", "a search for forms and paths with the learned potential PET-OMat-S 1.0, which only proposes structures (109 atoms): 347 s on 8 vCPUs (Intel Xeon).", "the choice of the next runs, with any further paths from the learned potential PET-MAD-S 1.6, 5 runs: 2 to 3 s each on 4 vCPUs (AMD EPYC, Intel Xeon).", "a r²SCAN single point in VASP, to screen a proposed structure, 5 runs (109 atoms): 172 to 501 s each on 16 vCPUs (AMD EPYC, Intel Xeon).", "a r²SCAN relaxation in VASP, with the guest's force constants, 2 runs (109 atoms): 1,436 to 1,916 s each on 32 vCPUs (AMD EPYC, Intel Xeon).", "a r²SCAN search for a saddle in VASP, with the guest's force constants and a descent to its ends (109 atoms): 1,117 s on 32 vCPUs (AMD EPYC).", "a r²SCAN search for a saddle in VASP, from an elastic band, with the guest's force constants and a descent to its ends (109 atoms): 3,951 s on 32 vCPUs (AMD EPYC).", "PBEsol single points in VASP, with and without spin, 2 runs (109 atoms): 551 to 633 s each on 16 vCPUs (AMD EPYC)."]}